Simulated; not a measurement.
{"material": "P6₃/mmc Co(0001) on P6₃/mmc InGaO₃(0001)", "family": "metals on semiconductors and insulators", "design": {"substrate": "InGaO3", "film": "Co", "fit": 1}, "method": "One abrupt interface between two stoichiometric slabs in vacuum, at 0 K, with the film strained to the substrate. Indices are on the axes of each space group's standard setting. Each crystal was relaxed beforehand in r²SCAN+rVV10 in VASP. The learned potential PET-MAD ranked its faces and endings, and with D3 chose the arrangement, and but for magnetic metals and some other magnets set the film's thinning and inner displacements and each slab's far face, which DFT holds as they are. r²SCAN+rVV10 in our DFT code (PAW, 480 eV, dipole correction) relaxed up to 6 Å on each side of the interface, and the same atoms of each slab alone, for up to three pairs of endings. The values are those of the pair with the highest work of separation less the cost of its two cuts, which is the potential's less what the bare slabs gain in DFT. Band edges are those of the unstrained bulk crystals in HSE06, plus any spin–orbit shift from r²SCAN in VASP, lined up by the atoms' potentials in each slab's middle, and followed to the interface along any field there.", "check_against_measurements": {"summary": "The barriers were compared with published measurements on 249 pairs, whatever face was measured and with a pair's two barriers related by its measured gap, and were 0.45 eV off for electrons and 0.53 for holes (root mean square), with the largest misses on wide gaps. Their differences between two substrates under one metal beat predicting none, though for electrons only narrowly without the gaps of over 5 eV, but those between two metals on one substrate didn't: they were 0.44 eV off against 0.38, though 70% of those measured at 0.2 eV or more had the right sign. The works were compared with those of 62 pairs, mostly from liquid drops on ceramics or glass and then raised by 28% (the median by which the solid metals' calculated surface energies exceed their liquids' measured surface tensions), and were 0.76 J/m² too high on average, most of all on nitrides, SiC and diamond, and their differences were worse than predicting none (1.04 against 0.54 J/m²). The dipole is unchecked. Where two metals' barriers were calculated to differ by 0.65 eV or more, the measured difference was typically a third of that, so a ranking of metals is the calculation's, and may not hold in real contacts. The 25 electron barriers that were calculated at 0.6 eV or less, with 1.5 eV or more for holes, were 0.5 eV too low on average. About a fifth of the library was added after this comparison: most of its magnets, ordered alloys and semimetals, every crystal of over 24 atoms, and those with Pr, Nd or a noble gas. Eleven electron barriers with those metals, seven of them Cr's, were then 0.77 eV off, or 0.43 without Cr on BN, which was 2.2 eV too low. Three more were stopped unfinished.", "properties": {"electron barrier": {"bar": "missed, with an error in a change of substrate of 0.63 eV, against a bar of 0.40 and 1.31 for predicting no change", "least_change_taken_as_resolved": "0.65 eV"}, "hole barrier": {"bar": "missed, with an error in a change of substrate of 0.80 eV, against a bar of 0.40 and 1.71 for predicting no change", "least_change_taken_as_resolved": "0.8 eV"}}, "failed": {"a barrier's change between two metals on one substrate": "an error of 0.44 eV, against a bar of 0.40 and 0.38 for predicting no change", "work of separation": "an error in a change of 1.04 J/m², against a bar of 0.45 and 0.54 for predicting no change"}}, "known_limit": "Against measurements of liquid metals on crystals with a gap, this method's works of separation did worse than predicting no change. They are those of ideal, clean faces, and can be many times the measured ones, above all on diamond, SiC and nitrides.", "warnings": ["Nothing tests how far the two crystals would react in time, or whether this interface could be grown. Other faces, endings or oxygen contents can give very different values."], "caution": "Some of these results are doubtful; see the notes after them.", "substrate": {"formula": "InGaO3", "space_group": "P6_3/mmc", "lattice_lengths_A": [3.322, 3.322, 12.027], "face": "(0001)", "cells_in_the_ending": 2, "outer_planes_before_relaxing": "GaO, O₂ at 2.0 Å", "on_the_relaxed_bare_face": "each element's outermost atom lies at a depth of 0.0 Å for O, 0.7 Å for Ga and 3.5 Å for In", "hse06_gap_eV": 3.3, "r2scan_rvv10_gap_without_spin_orbit_coupling_eV": 2.19, "spin_orbit_coupling_included": true, "bare_ionisation_energy_eV": 8.01, "bare_electron_affinity_eV": 4.71}, "film": {"formula": "Co", "space_group": "P6_3/mmc", "lattice_lengths_A": [2.466, 2.466, 4.003], "face": "(0001)", "cells_in_the_ending": 1, "outer_planes_before_relaxing": "Co, Co at 2.0 Å", "note": "The lattice lengths are the unstrained crystal's, and the bare levels the strained film's.", "bare_work_function_eV": 4.98}, "fit": "7 cells of Co(0001) on 4 of InGaO₃(0001), with [1-540] along [11-20], in 38.2 Å² and 102 atoms; the film is strained by +1.8% and +1.8% in the plane and −2.0% along its normal", "values": {"electron_barrier_eV": 1.08, "hole_barrier_eV": 2.22, "work_of_separation_J_per_m2": 1.23, "shortest_distance_across_A": 1.89, "interface_dipole_eV": -0.81}, "standard_errors": {}, "definitions": {"electron_barrier_eV": "The substrate's conduction edge less the Fermi level.", "hole_barrier_eV": "The Fermi level less the substrate's valence edge.", "work_of_separation_J_per_m2": "The energy to part the interface into two relaxed slabs, with the film still strained.", "shortest_distance_across_A": "The shortest distance between an atom of the substrate and one of the film.", "interface_dipole_eV": "How far joining raises the film's levels against the substrate's, from where a common vacuum level puts them."}, "search": ["the learned potential PET-MAD, with D3's dispersion, relaxed 32 placings, and has a work of separation of 1.51 J/m² for this one", "InGaO₃(0001) is made neutral by a partly filled outer plane, and ends, before relaxing and in 2 cells of its face, in GaO, O₂ at 2.0 Å", "Co ends, before relaxing and in one cell of its face, in Co, Co at 2.0 Å", "the potential has no spin, and was given Ni in place of Co", "in the search, ferromagnetic Co kept its bulk's structure throughout"], "other_endings": [], "bonding": "shortest distance across 1.89 Å (Co–O, the film's atom first); contacts within 1.17 times their covalent radii and 0.7 Å of both atoms' shortest: Co–O 13.1 per nm² at 1.89–2.06 Å, Co–Ga 13.1 per nm² at 2.37–2.72 Å", "structure": {"cell_A": [[-6.643, 0.0, 0.0], [3.322, -5.753, 0.0], [0.0, 0.0, 44.8]], "symbols": "Ga O O O In In O O Ga O Ga O O O In In O O Ga O Ga O O O In In O O O Ga Ga O O O In In O O Ga O Ga O O O In In O O Ga O Ga O O O In In O O O Ga Co Co Co Co Co Co Co Co Co Co Co Co Co Co Co Co Co Co Co Co Co Co Co Co Co Co Co Co Co Co Co Co Co Co Co Co Co Co Co Co Co Co", "substrate_atoms": 60, "positions_from_the_learned_potential_A": [[-1.29, -4.58, 7.96], [-2.06, -3.11, 7.26], [-0.04, -1.94, 9.83], [-1.62, -4.77, 9.74], [1.62, -2.9, 10.78], [-1.63, -2.86, 10.94], [-1.67, -0.96, 11.94], [-3.31, -3.83, 11.87], [-1.66, -0.96, 13.86], [1.66, -2.88, 13.86], [-3.32, -3.84, 13.86], [-1.66, -2.88, 13.86], [-1.66, -0.96, 15.82], [-3.32, -3.84, 15.82], [1.66, -2.88, 16.87], [-1.66, -2.88, 16.87], [-0.0, -1.92, 17.92], [-1.66, -4.79, 17.92], [-0.0, -1.92, 19.88], [1.66, -2.88, 19.88], [-1.66, -4.79, 19.88], [-1.66, -2.88, 19.88], [0.05, -1.89, 21.8], [-1.69, -4.83, 21.87], [1.63, -2.9, 22.84], [-1.61, -2.84, 22.85], [-1.65, -0.96, 23.86], [-3.28, -3.79, 24.02], [0.89, -3.54, 26.64], [-2.99, -3.78, 25.79], [-2.95, -1.71, 7.96], [-3.72, -0.23, 7.26], [1.62, -4.82, 9.83], [-3.28, -1.89, 9.74], [-0.04, -0.02, 10.78], [0.03, -5.73, 10.94], [-0.01, -3.84, 11.94], [-4.97, -0.95, 11.87], [-0.0, -3.84, 13.86], [0.0, 0.0, 13.86], [-4.98, -0.96, 13.86], [-3.32, 0.0, 13.86], [-0.0, -3.84, 15.82], [-4.98, -0.96, 15.82], [0.0, 0.0, 16.87], [-3.32, 0.0, 16.87], [1.66, -4.79, 17.92], [-3.32, -1.92, 17.92], [1.66, -4.79, 19.88], [0.0, 0.0, 19.88], [-3.32, -1.92, 19.88], [-3.32, 0.0, 19.88], [1.7, -4.77, 21.81], [-3.36, -1.93, 21.86], [-0.04, -0.02, 22.86], [0.05, -5.73, 22.92], [0.0, -3.82, 23.87], [-4.99, -1.0, 24.04], [3.2, -5.7, 26.14], [-5.16, -1.04, 25.82], [-0.51, -3.25, 37.54], [-0.03, -4.62, 35.58], [-0.51, -3.25, 33.62], [-0.03, -4.62, 31.65], [-0.51, -3.25, 29.69], [-0.03, -4.62, 27.73], [1.39, -4.89, 37.54], [-1.46, -0.51, 35.58], [1.39, -4.89, 33.62], [-1.46, -0.51, 31.65], [1.39, -4.89, 29.69], [-1.46, -0.51, 27.73], [-4.78, -2.43, 37.54], [-4.3, -3.8, 35.58], [-4.78, -2.43, 33.62], [-4.3, -3.8, 31.65], [-4.78, -2.43, 29.69], [-4.3, -3.8, 27.73], [-0.03, -0.78, 37.54], [0.44, -2.15, 35.58], [-0.03, -0.78, 33.62], [0.44, -2.15, 31.65], [-0.03, -0.78, 29.69], [0.44, -2.15, 27.73], [-2.88, -4.07, 37.54], [-2.4, -5.44, 35.58], [-2.88, -4.07, 33.62], [-2.4, -5.44, 31.65], [-2.88, -4.07, 29.69], [-2.4, -5.44, 27.73], [-2.4, -1.6, 37.54], [-1.93, -2.97, 35.58], [-2.4, -1.6, 33.62], [-1.93, -2.97, 31.65], [-2.4, -1.6, 29.69], [-1.93, -2.97, 27.73], [-0.98, -5.71, 37.54], [-3.83, -1.33, 35.58], [-0.98, -5.71, 33.62], [-3.83, -1.33, 31.65], [-0.98, -5.71, 29.69], [-3.83, -1.33, 27.73]], "relaxed_positions_A": [[-1.29, -4.58, 7.96], [-2.06, -3.11, 7.26], [-0.04, -1.94, 9.83], [-1.62, -4.77, 9.74], [1.62, -2.9, 10.78], [-1.63, -2.86, 10.94], [-1.67, -0.96, 11.94], [-3.31, -3.83, 11.87], [-1.66, -0.96, 13.86], [1.66, -2.88, 13.86], [-3.32, -3.84, 13.86], [-1.66, -2.88, 13.86], [-1.66, -0.96, 15.82], [-3.32, -3.84, 15.82], [1.66, -2.88, 16.87], [-1.66, -2.88, 16.87], [0.0, -1.92, 17.92], [-1.66, -4.79, 17.92], [0.0, -1.92, 19.88], [1.66, -2.88, 19.88], [-1.66, -4.79, 19.88], [-1.66, -2.88, 19.88], [0.03, -1.89, 21.79], [-1.71, -4.83, 21.86], [1.61, -2.91, 22.83], [-1.62, -2.85, 22.86], [-1.67, -0.97, 23.86], [-3.31, -3.8, 24.0], [1.01, -3.51, 26.54], [-3.14, -3.79, 25.79], [-2.95, -1.71, 7.96], [-3.72, -0.23, 7.26], [1.62, -4.82, 9.83], [-3.28, -1.89, 9.74], [-0.04, -0.02, 10.78], [0.03, -5.73, 10.94], [-0.01, -3.84, 11.94], [-4.97, -0.95, 11.87], [0.0, -3.84, 13.86], [0.0, 0.0, 13.86], [-4.98, -0.96, 13.86], [-3.32, 0.0, 13.86], [0.0, -3.84, 15.82], [-4.98, -0.96, 15.82], [0.0, 0.0, 16.87], [-3.32, 0.0, 16.87], [1.66, -4.79, 17.92], [-3.32, -1.92, 17.92], [1.66, -4.79, 19.88], [0.0, 0.0, 19.88], [-3.32, -1.92, 19.88], [-3.32, 0.0, 19.88], [1.69, -4.78, 21.8], [-3.37, -1.94, 21.85], [-0.05, -0.02, 22.85], [0.03, -5.73, 22.9], [-0.02, -3.83, 23.86], [-5.0, -0.99, 24.01], [3.23, -5.73, 26.12], [-5.05, -0.93, 25.8], [-0.49, -3.25, 37.61], [-0.02, -4.62, 35.65], [-0.49, -3.25, 33.69], [-0.02, -4.61, 31.75], [-0.49, -3.28, 29.71], [-0.02, -4.69, 27.6], [1.4, -4.89, 37.61], [-1.44, -0.51, 35.65], [1.4, -4.89, 33.69], [-1.44, -0.5, 31.75], [1.38, -4.94, 29.67], [-1.35, -0.54, 27.54], [-4.76, -2.42, 37.61], [-4.29, -3.79, 35.65], [-4.76, -2.42, 33.69], [-4.3, -3.81, 31.72], [-4.77, -2.38, 29.73], [-4.32, -3.74, 27.89], [-0.02, -0.78, 37.61], [0.45, -2.15, 35.65], [-0.02, -0.78, 33.69], [0.45, -2.15, 31.73], [-0.05, -0.79, 29.69], [0.37, -2.24, 27.79], [-2.87, -4.07, 37.61], [-2.39, -5.44, 35.65], [-2.87, -4.07, 33.69], [-2.38, -5.45, 31.74], [-2.87, -4.06, 29.77], [-2.38, -5.37, 27.86], [-2.39, -1.6, 37.61], [-1.92, -2.97, 35.65], [-2.39, -1.6, 33.69], [-1.91, -2.97, 31.73], [-2.37, -1.59, 29.73], [-1.99, -2.91, 27.81], [-0.97, -5.71, 37.61], [-3.82, -1.33, 35.65], [-0.97, -5.71, 33.69], [-3.8, -1.34, 31.73], [-0.97, -5.7, 29.73], [-3.75, -1.29, 27.76]], "largest_force_eV_per_A": 0.075}, "notes_on_the_results": {"warnings": ["InGaO₃'s bare levels, and so the dipole, are those of its partly filled plane, and may be far from a real surface's. So may the line-up, where the crystals hardly bond.", "The crystals have begun to react or mix, and the values include that. These atoms have lost at least half of their shortest bonds to their own crystal, and are bonded to the other: 1 O of InGaO₃ (from Ga to Co)."]}, "run_times": ["structure search with the learned potential PET-MAD and D3 (102 atoms): 243 s on 16 vCPUs (AMD EPYC).", "r²SCAN+rVV10 potentials and edges of a bulk crystal in our DFT code (10 atoms): 6 s on 16 vCPUs (AMD EPYC).", "HSE06 band edges of a bulk crystal in our DFT code (10 atoms): 8 s on 16 vCPUs (AMD EPYC).", "r²SCAN+rVV10 relaxation of a slab in our DFT code, 3 runs (42 to 102 atoms): 74 to 1,300 s each on 16 vCPUs (AMD EPYC).", "r²SCAN+rVV10 single point of a slab in our DFT code (102 atoms): 317 s on 60 vCPUs (Intel Xeon).", "r²SCAN+rVV10 single point of a slab in our DFT code, 2 runs (42 to 60 atoms): 59 to 68 s each on 16 vCPUs (AMD EPYC)."]}